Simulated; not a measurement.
{"title": "Diffusion of In through TaC, as an interstitial", "series": ["Guests in TaC, between the sites", "In in conducting carbides, between the sites"], "method": "Plane-wave PAW DFT in our DFT code, in a neutral periodic cell of the ideal crystal, of fixed size, at 0 K, with no zero-point energy or spin–orbit coupling. The learned potential PET-OMat-S 1.0 proposed starting structures, and gives none of the values. r²SCAN relaxed them with quicker settings: a 2×2×2 k-mesh, a smearing of 0.2 eV, coarser grids, larger cores for a host's late metals, and plane waves that fade out around 390 eV. r²SCAN's energies are single points at those structures, on a 5×5×5 mesh (interpolated from a coarser one) with that cutoff at 390 eV and a search for lower electronic and magnetic states, and are extrapolated from a smearing of 0.1 eV to none. PBEsol, RPBE and optB86b-vdW gave single points on the coarse mesh, with spin only where r²SCAN has moments and with those structures stretched to each one's own lattice, and take r²SCAN's correction for the mesh. Tantalum has 13 valence electrons.", "search": "The potential found 9 forms and tried 59 paths between them. r²SCAN then made 16 relaxations, screened the saddles that could matter by single points, and made 4 climbing-image elastic bands, from bent starts. No saddle's vibrations were calculated. The search lets the guest push out a host atom that stays near, but adds no other defect to the ideal crystal. This is diffusion through the perfect lattice, while in a real film grain boundaries are often much faster.", "definitions": "The migration barrier is the highest saddle of the lowest path found on which the guest can travel without end, over the defect's lowest form. The highest saddle over the guest's own element is the solution energy plus the barrier. The guest comes from body-centred tetragonal In. The host's formation energy takes its carbon from diamond. A relaxation volume is by how much the defect would swell a free crystal, and directions are on the conventional cell's three axes.", "known_errors": "Interstitials' barriers in compounds haven't been checked against measurements. In tests, a final mesh 1.6 times as dense moved 9 barriers by 0.01 eV on average (0.4% of their size, and 0.03 eV at most), and 21 vacancies' formation energies by 0.03 eV on average (1.4% of their size, and 0.13 eV at most). Cells of twice the size moved 14 barriers by 0.09 eV on average (3.0% of their size, and 0.39 eV at most), and 12 vacancies' formation energies by 0.07 eV on average (2.3% of their size, and 0.29 eV at most). VASP in our DFT code's place moved 7 barriers by 0.01 eV on average (0.3% of their size, and 0.02 eV at most), and 4 vacancies' formation energies by 0.01 eV on average (0.3% of their size, and 0.02 eV at most). The search can miss a lower path or form. Of 53 routes that a test searched again, twice as hard and with other potentials, 4 ended with a saddle or a resting form over 0.1 eV lower, and 2 with one that much higher, by up to 23% of the barrier. ", "host": {"name": "TaC", "structure": "rock salt", "space_group": "Fm-3m (225)", "r²SCAN lattice constants, Å": [4.462, 4.462, 4.462], "r²SCAN bulk modulus, GPa": 336, "supercell": "128 sites, at least 12.62 Å from their images", "formation energy, eV per atom": {"r²SCAN": -0.74, "PBEsol": -0.68, "RPBE": -0.65, "optB86b-vdW": -0.7}, "r²SCAN mean Bader charges, e": {"Ta": 2.01, "C": -2.01}, "r²SCAN chemical potentials, in eV from the pure elements'": {"Ta-rich (where C vacancies cost nothing)": {"Ta": -0.85, "C": -0.63}, "C-rich": {"Ta": -1.48, "C": 0.0}}}, "values": {"migration barrier, eV": {"r²SCAN": 3.22, "PBEsol": 3.64, "RPBE": 3.37, "optB86b-vdW": 3.48}, "solution energy, eV": {"r²SCAN": 12.91, "PBEsol": 12.59, "RPBE": 12.58, "optB86b-vdW": 12.56}, "highest saddle over the guest's own element, eV": {"r²SCAN": 16.13, "PBEsol": 16.22, "RPBE": 15.94, "optB86b-vdW": 16.04}, "directions": "That barrier is for travel in all three dimensions.", "with the guest never resting on a host atom's site": {"lowest such form over the lowest of all, eV": {"r²SCAN": 1.66, "PBEsol": 2.07, "RPBE": 1.95, "optB86b-vdW": 1.98}, "migration barrier from that form, eV": {"r²SCAN": 1.56, "PBEsol": 1.56, "RPBE": 1.42, "optB86b-vdW": 1.5}}, "agreement": "r²SCAN, PBEsol, RPBE and optB86b-vdW put the migration barrier from 3.22 to 3.64 eV, a spread of 13% of r²SCAN's value."}, "rates": {"about": "Each is log₁₀ of a rate in s⁻¹, as ν exp(−E/kT) with that functional's energy. ν is 3.6 THz, the frequency in a sine-shaped well of the limiting hop's r²SCAN height, length and mass. That leaves out the entropy and the number of equivalent hops, which can add two or more decades, and an error of 0.1 eV is 0.75 decades at 400 °C.", "one interstitial's passages over the highest saddle": {"100 °C": {"r²SCAN": -31.0, "PBEsol": -36.6, "RPBE": -32.9, "optB86b-vdW": -34.4}, "400 °C": {"r²SCAN": -11.6, "PBEsol": -14.7, "RPBE": -12.6, "optB86b-vdW": -13.5}, "800 °C": {"r²SCAN": -2.6, "PBEsol": -4.5, "RPBE": -3.3, "optB86b-vdW": -3.8}}}, "the lowest form, in r²SCAN": {"form": "The guest is on a site of C, 0.06 Å from its centre. An atom of C (2.1 Å from the guest) lies off the sites, 1.37 Å from an atom of C.", "guest's nearest atoms' distances, Å": {"C": [2.08], "Ta": [2.53, 2.53, 2.54, 2.56, 2.56, 2.56]}, "guest's Bader charge, e": -0.26, "guest's Bader volume, Å³": 15.7, "guest's moment, μB": 0.0, "relaxation volume, Å³": 28.1, "atoms around the guest (x y z from it, Å)": "C 1.43 -1.45 -0.41; Ta -0.06 2.53 0.02; Ta -2.53 0.06 0.03; Ta -0.05 0.05 2.54; Ta -0.09 0.09 -2.55; Ta 2.55 0.26 0.03; Ta -0.28 -2.55 0.06; C 2.21 0.03 2.23; C -0.04 -2.21 2.24; C -0.10 -2.21 -2.28; C 2.22 0.11 -2.29; C -2.28 0.04 -2.23; C -0.03 2.29 -2.23; C -0.03 2.27 2.26; C -2.27 2.27 0.01; C -2.28 0.03 2.26; C 2.22 2.33 0.02; C -2.34 -2.22 0.02; C 2.33 -2.32 0.14"}, "the highest saddle, in r²SCAN": {"on a hop in which": "the guest moves 2.23 Å", "guest's nearest atoms' distances, Å": {"C": [1.97, 1.97], "Ta": [2.35, 2.35]}, "guest's Bader charge, e": 0.79, "guest's Bader volume, Å³": 11.6, "guest's moment, μB": 0.0, "relaxation volume, Å³": 30.6, "atoms around the guest (x y z from it, Å)": "C -1.39 0.00 1.39; C 1.39 0.00 -1.40; Ta -1.66 0.01 -1.66; Ta 1.66 -0.01 1.66; C 1.15 2.13 1.15; C -1.15 -2.13 -1.15; C 1.15 -2.14 1.15; C -1.15 2.14 -1.15; Ta 1.19 2.30 -1.19; Ta -1.19 2.30 1.19; Ta 1.19 -2.30 -1.20; Ta -1.20 -2.30 1.19"}, "path": {"about": "Energies here are r²SCAN's with the quicker settings, over form A, which is the lowest with the final ones. These hops can be repeated without end, and each round advances the guest by 1.58 Å along [0 1 1] on average.", "forms": {"A": {"energy, eV": 0.0, "form": "The guest is on a site of C, 0.06 Å from its centre. An atom of C (2.1 Å from the guest) lies off the sites, 1.37 Å from an atom of C."}, "B": {"energy, eV": 1.62, "form": "The guest lies off the sites, 1.93 Å from the nearest."}}, "hops": [{"from": "B", "to": "B", "in which": "the guest moves 2.23 Å", "top, eV": 3.18}]}, "run_times": ["r²SCAN relaxation of the perfect supercell, in our DFT code (128 atoms): 65 s on 16 vCPUs (AMD EPYC).", "r²SCAN single points at the full cutoff, on the fine mesh with a search for lower electronic states, and on the coarse mesh, in our DFT code, 4 runs (128 to 129 atoms): 639 to 2,025 s each on 16 vCPUs (AMD EPYC, Intel Xeon).", "single points in PBEsol, RPBE, optB86b-vdW, in our DFT code, 2 runs (128 to 129 atoms): 100 to 383 s each on 8 vCPUs (AMD EPYC).", "relaxations of a reference crystal or molecule in each functional, in our DFT code, 8 runs (1 to 8 atoms): 4 to 25 s each on 8 vCPUs (AMD EPYC).", "a search for forms and paths with the learned potential PET-OMat-S 1.0, which only proposes structures (129 atoms): 900 s on 8 vCPUs (Intel Xeon).", "a stretch of the search for the lowest path, which is many r²SCAN relaxations and elastic bands, in our DFT code, 2 runs (129 atoms): 2,618 to 3,353 s each on 16 vCPUs (Intel Xeon)."]}